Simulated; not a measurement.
{"property": "segregation of a dopant, solute or vacancy to a planar fault", "host": "GaN", "host_structure": "wurtzite", "fault": "I2 stacking fault on (0 0 0 1)", "guest": "S on a site of N, at a charge of +1", "series": ["Guests on sites of N at the I2 stacking fault on (0 0 0 1) in wurtzite GaN"], "definition": "A segregation energy is that of the cell with the guest at a site, less that with it at the reference, 12.6 Å from the fault's middle. A negative one means that the fault binds the guest. The cell has a uniform background of opposite charge, and no free carriers. The record is for this charge alone, which needn't be the stable one. The fault is polar: in r²SCAN an electron's potential energy steps by −0.191 eV across it, as the height rises towards the cation face. So a positive guest lies 0.191 eV higher anywhere above the fault, until free carriers screen the step. Its energies are shifted to count from the crystal on the other side, with the repeated cell's own field taken out. Every method takes r²SCAN's step, so they agree more than they otherwise would.", "method": "r²SCAN, with plane waves and PAW, in a fixed periodic cell of 240 sites, in which the faults lie 26 Å apart and the guest 11.0 Å from its images. The learned potential PET-MAD, which knows no charge, relaxed 24 starts, with the guest or its neighbours pushed off each site. r²SCAN relaxed every atom, from each ideal site, shaken and without symmetry. The plane waves faded out smoothly about a cutoff of 510 eV, with Gaussian smearing of 0.01 eV, and energies are taken to zero width. The k-mesh was 2×2×1, shifted off Γ. The DFT code's search for lower electronic states ran on each final structure, and included magnetic ones. HSE06 and PBEsol repeated the main sites as single points on r²SCAN's structures, at 480 and 480 eV. The structures were scaled by 1.000 for PBEsol, which brings the pure host to that functional's own volume. There is no spin–orbit coupling, and no vibration or temperature. Neighbours are listed out to 2.37 Å, or to 1.22 times the nearest one's distance if that is more.", "known_errors": "No segregation energy has been checked against a measurement. Wider or longer cells moved ten guests' energies by 0.003 eV (3%) on average, and at most by 0.019. A search with about three times the starts, and harder shakes, changed one of 32 cases drawn at random by over 0.01 eV: an interstitial H, by 0.08. None of those guests had a lone pair.", "segregation_energy_on_the_site_nearest_the_fault's_middle_eV": {"r2SCAN": 0.013, "HSE06": -0.004, "PBEsol": 0.029}, "agreement": "A method is within 0.01 of zero, so the sign is unsure. They span 0.033, or 215% of their mean size.", "lowest_site_near_the_fault": {"height_ang": -2.92, "segregation_energy_eV": {"r2SCAN": -0.017, "HSE06": -0.027, "PBEsol": -0.006}}, "sites": [{"height_ang": -0.32, "segregation_energy_eV": {"r2SCAN": 0.013, "HSE06": -0.004, "PBEsol": 0.029}, "r2SCAN": {"without_the_guest": {"stacking": "cubic", "neighbours_ang": "3 Ga at 1.947, 1 Ga at 1.954", "bader_charge_e": -1.66}, "neighbours_ang": "3 Ga at 2.249, 1 Ga at 2.275", "move_off_the_site_ang": 0.03, "bader_charge_e": -1.05, "gap_on_a_mesh_that_misses_the_band_edges_eV": 2.82}}, {"height_ang": 2.27, "segregation_energy_eV": {"r2SCAN": 0.151, "HSE06": 0.146, "PBEsol": 0.154}, "r2SCAN": {"without_the_guest": {"stacking": "cubic", "neighbours_ang": "3 Ga at 1.947, 1 Ga at 1.954", "bader_charge_e": -1.66}, "neighbours_ang": "3 Ga at 2.251, 1 Ga at 2.261", "move_off_the_site_ang": 0.02, "bader_charge_e": -1.05, "gap_on_a_mesh_that_misses_the_band_edges_eV": 2.79}}, {"height_ang": -2.92, "segregation_energy_eV": {"r2SCAN": -0.017, "HSE06": -0.027, "PBEsol": -0.006}, "r2SCAN": {"without_the_guest": {"stacking": "hexagonal", "neighbours_ang": "3 Ga at 1.946, 1 Ga at 1.952", "bader_charge_e": -1.66}, "neighbours_ang": "3 Ga at 2.248, 1 Ga at 2.276", "move_off_the_site_ang": 0.02, "bader_charge_e": -1.05, "gap_on_a_mesh_that_misses_the_band_edges_eV": 2.86}}, {"height_ang": 4.87, "segregation_energy_eV": {"r2SCAN": 0.215}, "r2SCAN": {"without_the_guest": {"stacking": "hexagonal", "neighbours_ang": "3 Ga at 1.946, 1 Ga at 1.952", "bader_charge_e": -1.67}, "neighbours_ang": "3 Ga at 2.251, 1 Ga at 2.262", "move_off_the_site_ang": 0.02, "bader_charge_e": -1.06, "gap_on_a_mesh_that_misses_the_band_edges_eV": 2.78}}, {"height_ang": -10.69, "segregation_energy_eV": {"r2SCAN": 0.0}, "r2SCAN": {"without_the_guest": {"stacking": "hexagonal", "neighbours_ang": "3 Ga at 1.946, 1 Ga at 1.952", "bader_charge_e": -1.67}, "neighbours_ang": "3 Ga at 2.251, 1 Ga at 2.272", "move_off_the_site_ang": 0.03, "bader_charge_e": -1.06, "gap_on_a_mesh_that_misses_the_band_edges_eV": 2.95}}, {"height_ang": 12.64, "role": "the reference", "stands_at_eV": 0.191, "r2SCAN": {"without_the_guest": {"stacking": "hexagonal", "neighbours_ang": "3 Ga at 1.946, 1 Ga at 1.952", "bader_charge_e": -1.67}, "neighbours_ang": "3 Ga at 2.251, 1 Ga at 2.273", "move_off_the_site_ang": 0.03, "bader_charge_e": -1.06, "gap_on_a_mesh_that_misses_the_band_edges_eV": 2.9}}], "clean_fault_r2SCAN": {"energy_mJ_per_m2": 52.3, "expansion_along_the_normal_ang": 0.009, "volume_for_each_site_ang3": 11.38}, "perfect_crystal_r2SCAN": {"space_group": "P6_3mc (186)", "unstrained_cell_to_which_the_indices_refer": {"a_ang": 3.184, "b_ang": 3.184, "c_ang": 5.184, "alpha": 90.0, "beta": 90.0, "gamma": 120.0}, "bulk_modulus_at_fixed_shape_and_sites_GPa": 197, "unstrained_gap_eV": 2.37}, "structures_r2SCAN": {"about": "The atoms are those nearest the guest, in Å from it, with z along the fault's normal.", "cell_ang": [[9.551, -5.514, 0.0], [0.0, 11.029, 0.0], [-1.592, -0.919, 25.93]], "at_a_height_of_-0.32_ang": ["S 0.000 0.000 0.000", "Ga 1.831 1.057 0.767", "Ga 0.000 -2.114 0.767", "Ga -1.831 1.057 0.767", "Ga 0.000 0.001 -2.275", "N -1.625 -0.938 -2.625", "N 1.626 -0.938 -2.625", "N 0.000 1.877 -2.625", "N 1.620 2.802 0.019", "N 3.237 0.002 0.020", "N -1.617 -2.804 0.019", "N 1.617 -2.804 0.019", "N -3.237 0.002 0.020", "N -1.620 2.802 0.019", "N 1.619 0.935 2.666", "N -0.001 -1.871 2.666", "N -1.621 0.935 2.666"], "at_the_reference": ["S 0.000 0.000 0.000", "Ga -1.830 1.057 0.774", "Ga 0.000 -2.113 0.774", "Ga 1.830 1.057 0.775", "Ga 0.000 0.000 -2.273", "N 1.625 0.938 -2.624", "N 0.000 -1.876 -2.624", "N -1.625 0.938 -2.624", "N 1.622 2.800 0.026", "N 3.236 0.005 0.026", "N -1.614 -2.805 0.026", "N 1.614 -2.805 0.026", "N -3.236 0.005 0.026", "N -1.622 2.800 0.026", "N -1.619 0.934 2.670", "N 0.000 -1.869 2.670", "N 1.619 0.934 2.670", "Ga 0.000 0.000 3.264"]}, "run_times": ["r²SCAN relaxation of the perfect crystal, in the DFT code (4 atoms): 12 s on 8 vCPUs (AMD EPYC).", "r²SCAN relaxation of a fault, with single points of it and of the perfect crystal, in the DFT code, 2 runs (20 to 40 atoms): 42 to 134 s each on 16 vCPUs (AMD EPYC).", "a search of a guest's sites and forms on the learned potential PET-MAD (240 atoms): 203 s on 16 vCPUs (AMD EPYC).", "r²SCAN runs of the wide cell without a guest, in the DFT code, 2 runs (240 atoms): 46 to 125 s each on 16 vCPUs (AMD EPYC, Intel Xeon).", "r²SCAN relaxation and single point of a guest at one site, in the DFT code, 6 runs (240 atoms): 548 to 1,718 s each on 16 vCPUs (AMD EPYC, Intel Xeon).", "HSE06 single points on r²SCAN's structures, in the DFT code (240 atoms): 5,987 s on 32 vCPUs (AMD EPYC 9755).", "PBEsol search for the perfect crystal's volume, in the DFT code (4 atoms): 4 s on 8 vCPUs (AMD EPYC).", "PBEsol single points on r²SCAN's structures, in the DFT code, 4 runs (240 atoms): 233 to 384 s each on 16 vCPUs (AMD EPYC 9755, Intel Xeon, Intel Xeon 6975P-C)."]}